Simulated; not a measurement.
{"formula": "Nb10Si6B", "space_group": "P-31m", "property": "Bader charges", "method": {"name": "r²SCAN, with Bader's analysis of the density", "program": "our DFT code", "known_error": "In our tests on over 100 crystals, our DFT code's and VASP's mean charges of an element differed by 0.01 e in the median, and by about 0.3 e at most, in perchlorates, where our DFT code's match a calculation with all the electrons."}, "notes": ["Sites are numbered by element in the order of the structure's list, and are given only where an element's atoms differ by 0.05 e or more.", "A Bader charge is not an oxidation state: in a salt it's usually smaller, and in an alloy it also counts how the atoms share the space.", "Our own script averages the atoms' charges, and gives any maximum of the density on a bond between two like atoms of a non-metal or metalloid to those atoms.", "Electrons between the atoms, as in an electride, count as an atom's unless the density has a maximum there."], "structure": {"cell": {"a": 7.585, "c": 5.269}, "sites": [["Nb", "2c", "1/3", "2/3", 0], ["Nb", "2d", "1/3", "2/3", 0.5], ["Nb", "6k", 0.2459, 0, 0.2497], ["Si", "6k", 0.3971, 0, 0.7448], ["B", "1a", 0, 0, 0]], "relaxed_in": "r²SCAN", "starting_structure": "a guess, made by putting other elements into another crystal's structure, and relaxing or resizing it with learned potentials"}, "values": {"mean_charges_e": {"Nb": 0.92, "Si": -1.28, "B": -1.52}, "charges_of_unlike_sites_e": {"Nb1": 0.81, "Nb2": 0.76, "Nb3": 1.01}, "mean_basin_volumes_Å3": {"Nb": 14.4, "Si": 17.7, "B": 12.0}}, "ground_state": {"method": "r²SCAN", "program": "our DFT code", "energy_above_hull_meV_per_atom": 0, "magnetic_order": "none"}, "run_times": {"this_property": ["Our DFT code, r²SCAN single point with Bader charges (17 atoms, 490 k-points): 16 s on 16 vCPUs (AMD EPYC)."]}}